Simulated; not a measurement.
{"formula": "Fr2PtF6", "space_group": "P-3m1", "property": "orbital make-up of the electronic states", "method": {"name": "r²SCAN, with Löwdin's projections of the states", "program": "our DFT code", "known_error": "In our tests on 61 crystals, our DFT code and VASP agreed within 0.05 eV on a centre and 1 point on a share nine times in ten, but another choice of orbitals often changes a share by 10 to 60% of itself, and typically moves a centre by 0.1 eV, or by 0.3 for an early metal's d and 0.7 for a metal's p."}, "notes": ["Our DFT code projects the states on free atoms' orbitals, made orthogonal by Löwdin's method, and our own script averages over energy, so counts and shares are approximate.", "A shell's centre is the mean energy of the middle 80% of its filled states, over all its element's atoms, and its marks are the means around their 10% and 90% points. Its count includes its share of the bonds, so a formally empty shell has one too.", "What a shell has below the lowest energy that is counted, as in the 2s bands of N, O and F, is left out, so its count can be short.", "Energies are from the valence-band top, and states are counted down to −12 eV. A shell may have gaps between its marks, so its centre is a mean and needn't be a level. Weight in a distant band can pull a mark far out, and the centre too.", "The shares of the highest filled and the lowest empty state are means over any states that are degenerate with them. Those within 0.3 eV can differ, since a flatter band nearby can outweigh that state.", "The rest of the states lies in shells that aren't named, such as most elements' outer s, or in no orbital, as between the atoms. Most metals' empty p shells aren't projected on, so their neighbours' counts and shares take in part of that weight.", "These states are calculated without spin–orbit coupling, which would split Pt 5d.", "The remaining notes are on the crystal's structure and ground state.", "Nearly all the compounds of Fr from which the hull is built are copies of like elements' compounds, so a missing competing phase is likelier than usual.", "In our tests on compounds of Rh, Ir, Pd, Pt or Au with oxygen or a halogen, the gap in r²SCAN was typically 30 to 50% narrower than HSE06's, which may itself be too wide.", "With spin–orbit coupling a gap in r²SCAN is usually too narrow, so it needn't be nearer the real one than the gap without."], "values": {"filled_shells": {"Pt 5d": {"electrons_per_atom": 7.4, "centre_eV": -3.03, "lower_mark_eV": -6.1, "upper_mark_eV": 0.0}, "F 2p": {"electrons_per_atom": 5.6, "centre_eV": -3.18, "lower_mark_eV": -5.7, "upper_mark_eV": -1.4}}, "shares_within_0.3_eV_of_the_valence_band_top_percent": {"Pt 5d": 53, "F 2p": 45, "the rest": 2}, "shares_within_0.3_eV_of_the_conduction_band_bottom_percent": {"Pt 5d": 55, "F 2p": 39, "the rest": 6}, "shares_of_the_highest_filled_state_percent": {"Pt 5d": 53, "F 2p": 46, "the rest": 1}, "shares_of_the_lowest_empty_state_percent": {"Pt 5d": 55, "F 2p": 37, "the rest": 8}}, "structure": {"cell": {"a": 6.362, "c": 5.102}, "sites": [["Fr", "2d", "1/3", "2/3", 0.2952], ["Pt", "1a", 0, 0, 0], ["F", "6i", 0.1479, 0.8521, 0.7895]], "relaxed_in": "r²SCAN", "starting_structure": "a guess, made by putting other elements into another crystal's structure, with its cell estimated from like compounds, by learned potentials and a fit to DFT's volumes"}, "ground_state": {"method": "r²SCAN", "program": "our DFT code", "energy_above_hull_meV_per_atom": 0, "magnetic_order": "none"}, "run_times": {"this_property": ["Our DFT code, r²SCAN single point with density of states (9 atoms, 5×5×5 k-mesh, 1,100-point k-mesh for the density of states): 19 s on 16 vCPUs (Intel Xeon)."]}}